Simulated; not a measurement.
{"material": "Pm-3m LaMg(100) on P4₂/mnm GeO₂(100)", "family": "metals on semiconductors and insulators", "design": {"substrate": "GeO2", "film": "LaMg", "fit": 1}, "method": "One abrupt interface between two stoichiometric slabs in vacuum, at 0 K, with the film strained to the substrate. Indices are on the axes of each space group's standard setting. Each crystal was relaxed beforehand in r²SCAN+rVV10 in VASP. The learned potential PET-MAD ranked its faces and endings, and with D3 chose the arrangement, and but for magnetic metals and some other magnets set the film's thinning and inner displacements and each slab's far face, which DFT holds as they are. r²SCAN+rVV10 in our DFT code (PAW, 480 eV, dipole correction) relaxed up to 6 Å on each side of the interface, and the same atoms of each slab alone, for up to three pairs of endings. The values are those of the pair with the highest work of separation less the cost of its two cuts, which is the potential's less what the bare slabs gain in DFT. Band edges are those of the unstrained bulk crystals in HSE06, plus any spin–orbit shift from r²SCAN in VASP, lined up by the atoms' potentials in each slab's middle, and followed to the interface along any field there.", "check_against_measurements": {"summary": "The barriers were compared with published measurements on 249 pairs, whatever face was measured and with a pair's two barriers related by its measured gap, and were 0.45 eV off for electrons and 0.53 for holes (root mean square), with the largest misses on wide gaps. Their differences between two substrates under one metal beat predicting none, though for electrons only narrowly without the gaps of over 5 eV, but those between two metals on one substrate didn't: they were 0.44 eV off against 0.38, though 70% of those measured at 0.2 eV or more had the right sign. The works were compared with those of 62 pairs, mostly from liquid drops on ceramics or glass and then raised by 28% (the median by which the solid metals' calculated surface energies exceed their liquids' measured surface tensions), and were 0.76 J/m² too high on average, most of all on nitrides, SiC and diamond, and their differences were worse than predicting none (1.04 against 0.54 J/m²). The dipole is unchecked. Where two metals' barriers were calculated to differ by 0.65 eV or more, the measured difference was typically a third of that, so a ranking of metals is the calculation's, and may not hold in real contacts. The 25 electron barriers that were calculated at 0.6 eV or less, with 1.5 eV or more for holes, were 0.5 eV too low on average. About a fifth of the library was added after this comparison: most of its magnets, ordered alloys and semimetals, every crystal of over 24 atoms, and those with Pr, Nd or a noble gas. Eleven electron barriers with those metals, seven of them Cr's, were then 0.77 eV off, or 0.43 without Cr on BN, which was 2.2 eV too low. Three more were stopped unfinished.", "properties": {"electron barrier": {"bar": "missed, with an error in a change of substrate of 0.63 eV, against a bar of 0.40 and 1.31 for predicting no change", "least_change_taken_as_resolved": "0.65 eV"}, "hole barrier": {"bar": "missed, with an error in a change of substrate of 0.80 eV, against a bar of 0.40 and 1.71 for predicting no change", "least_change_taken_as_resolved": "0.8 eV"}}, "failed": {"a barrier's change between two metals on one substrate": "an error of 0.44 eV, against a bar of 0.40 and 0.38 for predicting no change", "work of separation": "an error in a change of 1.04 J/m², against a bar of 0.45 and 0.54 for predicting no change"}}, "warnings": ["Nothing tests whether the two crystals would react, or whether this interface could be grown. Other faces, endings or oxygen contents can give very different values."], "caution": "Some of these results are doubtful; see the notes after them.", "substrate": {"formula": "GeO2", "space_group": "P4_2/mnm", "lattice_lengths_A": [4.4, 4.4, 2.875], "face": "(100)", "cells_in_the_ending": 1, "outer_planes_before_relaxing": "O, Ge at 0.9 Å, O at 1.7 Å, O at 2.2 Å", "hse06_gap_eV": 3.75, "r2scan_rvv10_gap_without_spin_orbit_coupling_eV": 2.51, "spin_orbit_coupling_included": true, "bare_ionisation_energy_eV": 9.58, "bare_electron_affinity_eV": 5.83}, "film": {"formula": "LaMg", "space_group": "Pm-3m", "lattice_lengths_A": [3.963, 3.963, 3.963], "face": "(100)", "cells_in_the_ending": 1, "outer_planes_before_relaxing": "La, Mg at 2.0 Å", "note": "The lattice lengths are the unstrained crystal's, and the bare levels the strained film's.", "bare_work_function_eV": 2.57}, "fit": "5 cells of LaMg(100) on 6 of GeO₂(100), with [02-1] along [001], in 75.9 Å² and 174 atoms; the film is strained by −0.7% and −2.7% in the plane and +2.5% along its normal", "values": {"electron_barrier_eV": 0.07, "hole_barrier_eV": 3.68, "work_of_separation_J_per_m2": 3.73, "shortest_distance_across_A": 2.03, "interface_dipole_eV": -3.33}, "standard_errors": {"electron_barrier_eV": 0.2, "hole_barrier_eV": 0.2, "interface_dipole_eV": 0.2}, "definitions": {"electron_barrier_eV": "The substrate's conduction edge less the Fermi level.", "hole_barrier_eV": "The Fermi level less the substrate's valence edge.", "work_of_separation_J_per_m2": "The energy to part the interface into two relaxed slabs, with the film still strained.", "shortest_distance_across_A": "The shortest distance between an atom of the substrate and one of the film.", "interface_dipole_eV": "How far joining raises the film's levels against the substrate's, from where a common vacuum level puts them.", "standard_errors": "Rough allowances for tied endings, a field in a slab, charge in r²SCAN's bands or a semimetal's gap on the k-mesh. They aren't statistical, and leave out the method's own error."}, "search": ["the learned potential PET-MAD, with D3's dispersion, relaxed 32 placings of 2 pairs of endings, and has a work of separation of 3.42 J/m² for this one", "GeO₂ ends, before relaxing and in one cell of its face, in O, Ge at 0.9 Å, O at 1.7 Å, O at 2.2 Å", "LaMg ends, before relaxing and in one cell of its face, in La, Mg at 2.0 Å"], "other_endings": [], "bonding": "shortest distance across 2.03 Å (Mg–O, the film's atom first); contacts within 1.17 times their covalent radii and 0.7 Å of both atoms' shortest: Mg–O 1.3 per nm² at 2.03 Å, La–O 21.1 per nm² at 2.18–2.56 Å, La–Ge 2.6 per nm² at 2.93–3.18 Å", "structure": {"cell_A": [[8.626, 0.0, 0.0], [0.0, 8.799, 0.0], [0.0, 0.0, 43.2]], "symbols": "O Ge O O Ge O O Ge O O Ge O O Ge O O Ge O O Ge O O Ge O O Ge O O Ge O O Ge O O Ge O O Ge O O Ge O O Ge O O Ge O O Ge O O Ge O O Ge O O Ge O O Ge O O Ge O O Ge O O Ge O O Ge O O Ge O O Ge O O Ge O O Ge O O Ge O O Ge O O Ge O O Ge O O Ge O O Ge O O Ge O O Ge O O Ge O O Ge O O Ge O O Ge O O Ge O O Ge O O Ge O O Ge O O Ge O O Ge O O Ge O Mg La Mg La Mg La Mg La Mg La Mg La Mg La Mg La Mg La Mg La Mg La Mg La Mg La Mg La Mg La", "substrate_atoms": 144, "positions_from_the_learned_potential_A": [[8.62, 1.6, 6.91], [1.44, 2.12, 7.88], [0.0, 3.2, 8.65], [1.44, 0.92, 9.26], [0.0, 0.0, 10.08], [1.44, 3.54, 10.92], [8.63, 1.34, 11.43], [1.44, 2.2, 12.28], [0.0, 3.06, 13.14], [1.44, 0.86, 13.62], [0.0, 0.0, 14.48], [1.44, 3.54, 15.34], [0.0, 1.34, 15.82], [1.44, 2.2, 16.68], [0.0, 3.06, 17.53], [1.44, 0.86, 18.02], [0.0, 0.0, 18.88], [1.43, 3.56, 19.78], [0.01, 1.36, 20.28], [1.48, 2.24, 21.05], [8.61, 2.96, 22.15], [1.46, 1.02, 22.51], [8.61, 1.52, 23.6], [2.62, 3.18, 24.58], [8.62, 6.0, 6.91], [1.44, 6.52, 7.88], [0.0, 7.6, 8.65], [1.44, 5.32, 9.26], [0.0, 4.4, 10.08], [1.44, 7.94, 10.92], [8.63, 5.74, 11.43], [1.44, 6.6, 12.28], [0.0, 7.46, 13.14], [1.44, 5.26, 13.62], [0.0, 4.4, 14.48], [1.44, 7.94, 15.34], [0.0, 5.74, 15.82], [1.44, 6.6, 16.68], [0.0, 7.46, 17.53], [1.44, 5.26, 18.02], [0.0, 4.4, 18.88], [1.45, 7.97, 19.79], [0.01, 5.68, 20.26], [1.38, 6.64, 21.1], [0.01, 7.38, 22.02], [1.46, 5.23, 22.61], [8.59, 4.57, 23.47], [1.89, 8.78, 24.73], [2.87, 1.6, 6.91], [4.31, 2.12, 7.88], [2.88, 3.2, 8.65], [4.31, 0.92, 9.26], [2.88, 0.0, 10.08], [4.31, 3.54, 10.92], [2.88, 1.34, 11.43], [4.31, 2.2, 12.28], [2.88, 3.06, 13.14], [4.31, 0.86, 13.62], [2.88, 0.0, 14.48], [4.31, 3.54, 15.34], [2.88, 1.34, 15.82], [4.31, 2.2, 16.68], [2.88, 3.06, 17.53], [4.31, 0.86, 18.02], [2.88, 0.0, 18.88], [4.32, 3.57, 19.76], [2.88, 1.34, 20.27], [4.29, 2.25, 21.07], [2.9, 3.15, 21.94], [4.3, 0.99, 22.52], [2.84, 8.8, 23.21], [3.16, 5.67, 24.8], [2.87, 6.0, 6.91], [4.31, 6.52, 7.88], [2.88, 7.6, 8.65], [4.31, 5.32, 9.26], [2.88, 4.4, 10.08], [4.31, 7.94, 10.92], [2.88, 5.74, 11.43], [4.31, 6.6, 12.28], [2.88, 7.46, 13.14], [4.31, 5.26, 13.62], [2.88, 4.4, 14.48], [4.31, 7.94, 15.34], [2.88, 5.74, 15.82], [4.31, 6.6, 16.68], [2.88, 7.46, 17.53], [4.31, 5.26, 18.02], [2.88, 4.4, 18.88], [4.3, 7.95, 19.8], [2.85, 5.73, 20.33], [4.32, 6.58, 21.05], [2.87, 7.42, 22.08], [4.38, 5.25, 22.55], [2.93, 4.48, 23.37], [4.32, 8.39, 24.36], [5.75, 1.6, 6.91], [7.19, 2.12, 7.88], [5.75, 3.2, 8.65], [7.19, 0.92, 9.26], [5.75, 0.0, 10.08], [7.19, 3.54, 10.92], [5.75, 1.34, 11.43], [7.19, 2.2, 12.28], [5.75, 3.06, 13.14], [7.19, 0.86, 13.62], [5.75, 0.0, 14.48], [7.19, 3.54, 15.34], [5.75, 1.34, 15.82], [7.19, 2.2, 16.68], [5.75, 3.06, 17.53], [7.19, 0.86, 18.02], [5.75, 0.0, 18.88], [7.2, 3.55, 19.78], [5.72, 1.33, 20.26], [7.16, 2.18, 21.01], [5.76, 3.09, 21.91], [7.11, 0.98, 22.55], [5.77, 8.73, 23.23], [7.73, 5.72, 26.22], [5.75, 6.0, 6.91], [7.19, 6.52, 7.88], [5.75, 7.6, 8.65], [7.19, 5.32, 9.26], [5.75, 4.4, 10.08], [7.19, 7.94, 10.92], [5.75, 5.74, 11.43], [7.19, 6.6, 12.28], [5.75, 7.46, 13.14], [7.19, 5.26, 13.62], [5.75, 4.4, 14.48], [7.19, 7.94, 15.34], [5.75, 5.74, 15.82], [7.19, 6.6, 16.68], [5.75, 7.46, 17.53], [7.19, 5.26, 18.02], [5.75, 4.4, 18.88], [7.19, 7.97, 19.79], [5.78, 5.74, 20.29], [7.25, 6.64, 21.1], [5.72, 7.45, 21.99], [7.19, 5.29, 22.53], [5.82, 4.29, 23.29], [6.76, 7.97, 24.51], [0.85, 2.2, 36.29], [1.71, 4.84, 34.26], [0.85, 2.2, 32.22], [1.7, 4.77, 30.22], [0.8, 2.01, 28.2], [1.58, 4.81, 26.26], [2.58, 7.48, 36.29], [3.44, 1.32, 34.26], [2.58, 7.48, 32.22], [3.46, 1.36, 30.22], [2.59, 7.51, 28.29], [3.38, 1.43, 25.99], [6.03, 0.44, 36.29], [6.89, 3.08, 34.26], [6.03, 0.44, 32.22], [6.91, 3.08, 30.24], [6.1, 0.46, 28.16], [7.11, 3.32, 26.1], [7.76, 5.72, 36.29], [8.61, 8.36, 34.26], [7.75, 5.72, 32.22], [8.61, 8.33, 30.26], [7.6, 5.8, 28.29], [8.6, 8.02, 25.87], [4.3, 3.96, 36.29], [5.16, 6.6, 34.26], [4.3, 3.96, 32.22], [5.14, 6.64, 30.24], [4.44, 4.0, 28.23], [5.15, 6.54, 25.73]], "relaxed_positions_A": [[8.62, 1.6, 6.91], [1.44, 2.12, 7.88], [0.0, 3.2, 8.65], [1.44, 0.92, 9.26], [0.0, 0.0, 10.08], [1.44, 3.54, 10.92], [8.63, 1.34, 11.43], [1.44, 2.2, 12.28], [0.0, 3.06, 13.14], [1.44, 0.86, 13.62], [0.0, 0.0, 14.48], [1.44, 3.54, 15.34], [0.0, 1.34, 15.82], [1.44, 2.2, 16.68], [0.0, 3.06, 17.53], [1.44, 0.86, 18.02], [0.0, 0.0, 18.88], [1.43, 3.55, 19.73], [0.01, 1.39, 20.21], [1.48, 2.22, 21.0], [8.63, 2.97, 22.07], [1.46, 1.01, 22.44], [8.62, 1.54, 23.5], [2.28, 3.22, 24.62], [8.62, 6.0, 6.91], [1.44, 6.52, 7.88], [0.0, 7.6, 8.65], [1.44, 5.32, 9.26], [0.0, 4.4, 10.08], [1.44, 7.94, 10.92], [8.63, 5.74, 11.43], [1.44, 6.6, 12.28], [0.0, 7.46, 13.14], [1.44, 5.26, 13.62], [0.0, 4.4, 14.48], [1.44, 7.94, 15.34], [0.0, 5.74, 15.82], [1.44, 6.6, 16.68], [0.0, 7.46, 17.53], [1.44, 5.26, 18.02], [0.0, 4.4, 18.88], [1.44, 7.95, 19.74], [-0.0, 5.66, 20.27], [1.39, 6.56, 21.1], [0.08, 7.42, 21.97], [1.51, 5.19, 22.64], [8.55, 4.51, 23.36], [1.86, 8.7, 24.65], [2.87, 1.6, 6.91], [4.31, 2.12, 7.88], [2.88, 3.2, 8.65], [4.31, 0.92, 9.26], [2.88, 0.0, 10.08], [4.31, 3.54, 10.92], [2.88, 1.34, 11.43], [4.31, 2.2, 12.28], [2.88, 3.06, 13.14], [4.31, 0.86, 13.62], [2.88, 0.0, 14.48], [4.31, 3.54, 15.34], [2.88, 1.34, 15.82], [4.31, 2.2, 16.68], [2.88, 3.06, 17.53], [4.31, 0.86, 18.02], [2.88, 0.0, 18.88], [4.32, 3.56, 19.73], [2.88, 1.35, 20.2], [4.3, 2.24, 21.04], [2.89, 3.13, 21.86], [4.22, 0.9, 22.34], [2.83, 8.74, 23.12], [3.3, 5.59, 24.74], [2.87, 6.0, 6.91], [4.31, 6.52, 7.88], [2.88, 7.6, 8.65], [4.31, 5.32, 9.26], [2.88, 4.4, 10.08], [4.31, 7.94, 10.92], [2.88, 5.74, 11.43], [4.31, 6.6, 12.28], [2.88, 7.46, 13.14], [4.31, 5.26, 13.62], [2.88, 4.4, 14.48], [4.31, 7.94, 15.34], [2.88, 5.74, 15.82], [4.31, 6.6, 16.68], [2.88, 7.46, 17.53], [4.31, 5.26, 18.02], [2.88, 4.4, 18.88], [4.31, 7.95, 19.76], [2.86, 5.73, 20.25], [4.36, 6.55, 21.07], [2.84, 7.42, 21.98], [4.33, 5.33, 22.43], [3.08, 4.34, 23.32], [4.29, 8.41, 24.31], [5.75, 1.6, 6.91], [7.19, 2.12, 7.88], [5.75, 3.2, 8.65], [7.19, 0.92, 9.26], [5.75, 0.0, 10.08], [7.19, 3.54, 10.92], [5.75, 1.34, 11.43], [7.19, 2.2, 12.28], [5.75, 3.06, 13.14], [7.19, 0.86, 13.62], [5.75, 0.0, 14.48], [7.19, 3.54, 15.34], [5.75, 1.34, 15.82], [7.19, 2.2, 16.68], [5.75, 3.06, 17.53], [7.19, 0.86, 18.02], [5.75, 0.0, 18.88], [7.19, 3.52, 19.74], [5.72, 1.34, 20.19], [7.14, 2.17, 21.0], [5.75, 3.01, 21.94], [7.21, 0.89, 22.4], [5.74, 9.4, 23.56], [8.1, 5.73, 26.21], [5.75, 6.0, 6.91], [7.19, 6.52, 7.88], [5.75, 7.6, 8.65], [7.19, 5.32, 9.26], [5.75, 4.4, 10.08], [7.19, 7.94, 10.92], [5.75, 5.74, 11.43], [7.19, 6.6, 12.28], [5.75, 7.46, 13.14], [7.19, 5.26, 13.62], [5.75, 4.4, 14.48], [7.19, 7.94, 15.34], [5.75, 5.74, 15.82], [7.19, 6.6, 16.68], [5.75, 7.46, 17.53], [7.19, 5.26, 18.02], [5.75, 4.4, 18.88], [7.19, 7.96, 19.75], [5.8, 5.73, 20.24], [7.23, 6.66, 21.2], [5.72, 7.43, 22.04], [7.22, 5.42, 22.62], [5.57, 3.11, 23.91], [6.81, 8.31, 24.59], [1.09, 2.25, 36.39], [1.94, 4.89, 34.35], [1.08, 2.25, 32.32], [1.91, 4.89, 30.25], [1.13, 2.05, 28.3], [1.85, 4.96, 26.24], [2.81, 7.53, 36.39], [3.67, 1.37, 34.35], [2.81, 7.53, 32.32], [3.7, 1.47, 30.36], [2.92, 7.71, 28.35], [3.37, 1.52, 25.73], [6.26, 0.49, 36.39], [7.12, 3.13, 34.35], [6.26, 0.49, 32.32], [7.17, 3.15, 30.35], [6.17, 0.46, 28.29], [7.51, 3.28, 26.1], [7.99, 5.77, 36.39], [8.84, 8.41, 34.35], [7.98, 5.77, 32.32], [8.82, 8.33, 30.27], [7.64, 5.85, 28.18], [8.63, 8.03, 25.83], [4.54, 4.01, 36.39], [5.39, 6.65, 34.35], [4.53, 4.01, 32.32], [5.37, 6.63, 30.39], [4.71, 4.01, 28.19], [5.53, 6.24, 24.3]], "largest_force_eV_per_A": 0.227}, "notes_on_the_results": {"known_limit": "The crystals have begun to react or mix, which the values include, where atoms have lost at least half of their shortest bonds to their own crystal and are bonded to the other: 4 O of GeO₂ (from Ge to La), 1 O of GeO₂ (from Ge to Mg), 1 Ge of GeO₂ (from O to La) and 1 La of LaMg (from Mg to O). Against measurements of liquid metals on crystals with a gap, this method's works of separation did worse than predicting no change. They are those of ideal, clean faces, and can be many times the measured ones, above all on diamond, SiC and nitrides.", "warnings": ["The Fermi level has reached r²SCAN's own conduction band, whose carriers hold it back, so the barriers are less sure. The edges are read just behind the relaxed atoms.", "The joined cell has rearranged, moving an atom of O in GeO₂ by 3.1 Å and an atom of La in LaMg by 2.0 Å, and another search could end elsewhere."]}, "run_times": ["structure search with the learned potential PET-MAD and D3 (174 atoms): 854 s on 16 vCPUs (AMD EPYC).", "r²SCAN+rVV10 potentials and edges of a bulk crystal in our DFT code (6 atoms): 4 s on 16 vCPUs (AMD EPYC).", "HSE06 band edges of a bulk crystal in our DFT code (6 atoms): 5 s on 16 vCPUs (AMD EPYC).", "r²SCAN+rVV10 relaxation of a slab in our DFT code, 2 runs (144 to 174 atoms): 175 to 1,105 s each on 16 vCPUs (AMD EPYC).", "r²SCAN+rVV10 single point of a slab in our DFT code, 2 runs (144 to 174 atoms): 218 to 381 s each on 16 vCPUs (AMD EPYC, Intel Xeon).", "r²SCAN+rVV10 relaxation of a slab in our DFT code (30 atoms): 139 s on 16 vCPUs (Intel Xeon).", "r²SCAN+rVV10 single point of a slab in our DFT code (30 atoms): 161 s on 16 vCPUs (Intel Xeon)."]}